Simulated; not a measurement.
{"material": "Cmcm Pd₃S(110) on Pnma YScO₃(100)", "family": "metals on semiconductors and insulators", "design": {"substrate": "YScO3", "film": "Pd3S", "fit": 1}, "method": "One abrupt interface between two stoichiometric slabs in vacuum, at 0 K, with the film strained to the substrate. Indices are on the axes of each space group's standard setting. Each crystal was relaxed beforehand in r²SCAN+rVV10 in VASP. The learned potential PET-MAD ranked its faces and endings, and with D3 chose the arrangement, and but for magnetic metals and some other magnets set the film's thinning and inner displacements and each slab's far face, which DFT holds as they are. r²SCAN+rVV10 in our DFT code (PAW, 480 eV, dipole correction) relaxed up to 6 Å on each side of the interface, and the same atoms of each slab alone, for up to three pairs of endings. The values are those of the pair with the highest work of separation less the cost of its two cuts, which is the potential's less what the bare slabs gain in DFT. Band edges are those of the unstrained bulk crystals in HSE06, plus any spin–orbit shift from r²SCAN in VASP, lined up by the atoms' potentials in each slab's middle, and followed to the interface along any field there.", "check_against_measurements": {"summary": "The barriers were compared with published measurements on 249 pairs, whatever face was measured and with a pair's two barriers related by its measured gap, and were 0.45 eV off for electrons and 0.53 for holes (root mean square), with the largest misses on wide gaps. Their differences between two substrates under one metal beat predicting none, though for electrons only narrowly without the gaps of over 5 eV, but those between two metals on one substrate didn't: they were 0.44 eV off against 0.38, though 70% of those measured at 0.2 eV or more had the right sign. The works were compared with those of 62 pairs, mostly from liquid drops on ceramics or glass and then raised by 28% (the median by which the solid metals' calculated surface energies exceed their liquids' measured surface tensions), and were 0.76 J/m² too high on average, most of all on nitrides, SiC and diamond, and their differences were worse than predicting none (1.04 against 0.54 J/m²). The dipole is unchecked. Where two metals' barriers were calculated to differ by 0.65 eV or more, the measured difference was typically a third of that, so a ranking of metals is the calculation's, and may not hold in real contacts. The 25 electron barriers that were calculated at 0.6 eV or less, with 1.5 eV or more for holes, were 0.5 eV too low on average. About a fifth of the library was added after this comparison: most of its magnets, ordered alloys and semimetals, every crystal of over 24 atoms, and those with Pr, Nd or a noble gas. Eleven electron barriers with those metals, seven of them Cr's, were then 0.77 eV off, or 0.43 without Cr on BN, which was 2.2 eV too low. Three more were stopped unfinished.", "properties": {"electron barrier": {"bar": "missed, with an error in a change of substrate of 0.63 eV, against a bar of 0.40 and 1.31 for predicting no change", "least_change_taken_as_resolved": "0.65 eV"}, "hole barrier": {"bar": "missed, with an error in a change of substrate of 0.80 eV, against a bar of 0.40 and 1.71 for predicting no change", "least_change_taken_as_resolved": "0.8 eV"}}, "failed": {"a barrier's change between two metals on one substrate": "an error of 0.44 eV, against a bar of 0.40 and 0.38 for predicting no change", "work of separation": "an error in a change of 1.04 J/m², against a bar of 0.45 and 0.54 for predicting no change"}}, "known_limit": "Against measurements of liquid metals on crystals with a gap, this method's works of separation did worse than predicting no change. They are those of ideal, clean faces, and can be many times the measured ones, above all on diamond, SiC and nitrides.", "warnings": ["Nothing tests how far the two crystals would react in time, or whether this interface could be grown. Other faces, endings or oxygen contents can give very different values."], "caution": "Some of these results are doubtful; see the notes after them.", "substrate": {"formula": "YScO3", "space_group": "Pnma", "lattice_lengths_A": [5.715, 7.888, 5.417], "face": "(100)", "cells_in_the_ending": 1, "outer_planes_before_relaxing": "O₂, YO at 0.8 Å, Sc₂ at 1.1 Å, YO at 1.4 Å", "on_the_relaxed_bare_face": "each element's outermost atom lies at a depth of 0.0 Å for O, 0.7 Å for Y and 0.9 Å for Sc", "hse06_gap_eV": 6.3, "r2scan_rvv10_gap_without_spin_orbit_coupling_eV": 5.03, "spin_orbit_coupling_included": true, "bare_ionisation_energy_eV": 7.09, "bare_electron_affinity_eV": 0.79}, "film": {"formula": "Pd3S", "space_group": "Cmcm", "lattice_lengths_A": [7.367, 5.358, 6.299], "face": "(110)", "cells_in_the_ending": 1, "outer_planes_before_relaxing": "Pd, Pd at 0.3 Å, S at 1.0 Å, Pd at 1.7 Å", "on_the_relaxed_bare_face": "each element's outermost atom lies at a depth of 0.0 Å for Pd and 0.1 Å for S", "note": "The lattice lengths are the unstrained crystal's, and the bare levels the strained film's.", "bare_work_function_eV": 5.0}, "fit": "3 cells of Pd₃S(110) on 2 of YScO₃(100), with [1-1-2] along [010], in 85.5 Å² and 212 atoms; the film is strained by +1.8% and −2.4% in the plane and +0.6% along its normal", "values": {"electron_barrier_eV": 3.52, "hole_barrier_eV": 2.78, "work_of_separation_J_per_m2": 1.34, "shortest_distance_across_A": 2.09, "interface_dipole_eV": 0.69}, "standard_errors": {}, "definitions": {"electron_barrier_eV": "The substrate's conduction edge less the Fermi level.", "hole_barrier_eV": "The Fermi level less the substrate's valence edge.", "work_of_separation_J_per_m2": "The energy to part the interface into two relaxed slabs, with the film still strained.", "shortest_distance_across_A": "The shortest distance between an atom of the substrate and one of the film.", "interface_dipole_eV": "How far joining raises the film's levels against the substrate's, from where a common vacuum level puts them."}, "search": ["the learned potential PET-MAD, with D3's dispersion, relaxed 48 placings of 3 pairs of endings, and has a work of separation of 1.41 J/m² for this one", "YScO₃ ends, before relaxing and in one cell of its face, in O₂, YO at 0.8 Å, Sc₂ at 1.1 Å, YO at 1.4 Å", "Pd₃S ends, before relaxing and in one cell of its face, in Pd, Pd at 0.3 Å, S at 1.0 Å, Pd at 1.7 Å"], "other_endings": ["in the same DFT with Pd₃S ending in Pd, S at 0.6 Å, Pd at 1.3 Å, Pd₂ at 2.0 Å, which ranks 0.28 J/m² behind: electron barrier 3.65 eV, hole barrier 2.66 eV, dipole +0.41 eV and work of separation 0.98 J/m², with a bare work function of 4.84 eV for Pd₃S and Pd–O nearest across (its joined cell's furthest atom, of O, moved 0.73 Å)", "in the same DFT with Pd₃S ending in S, Pd at 0.7 Å, Pd₂ at 1.3 Å, Pd at 2.0 Å, which ranks 0.35 J/m² behind: electron barrier 3.93 eV, hole barrier 2.37 eV, dipole +0.78 eV and work of separation 1.02 J/m², with a bare work function of 5.50 eV for Pd₃S and Pd–O nearest across (its joined cell's furthest atom, of S, moved 1.61 Å; less sure, for a rearranged joined cell and the start of a reaction or of mixing)"], "bonding": "shortest distance across 2.09 Å (Pd–O, the film's atom first); contacts within 1.17 times their covalent radii and 0.7 Å of both atoms' shortest: Pd–O 5.9 per nm² at 2.09–2.27 Å, Pd–Sc 3.5 per nm² at 2.88–3.05 Å, S–Y 2.3 per nm² at 2.91–3.21 Å, S–Sc 1.2 per nm² at 3.06 Å, Pd–Y 1.2 per nm² at 3.66 Å", "structure": {"cell_A": [[0.0, 7.888, 0.0], [-10.834, 0.0, 0.0], [0.0, 0.0, 46.08]], "symbols": "O O Y O Sc Sc O Y O O O O Y O Sc Sc O Y O O O O Y O Sc Sc O Y O O O O Y O Sc Sc O Y O O O O Y O Sc Sc O Y O O O O Y O Sc Sc O Y O O O O Y O Sc Sc O Y O O O O Y O Sc Sc O Y O O O O Y O Sc Sc O Y O O O O Y O Sc Sc O Y O O O O Y O Sc Sc O Y O O O O Y O Sc Sc O Y O O O O Y O Sc Sc O Y O O O O Y O Sc Sc O Y O O S Pd Pd Pd Pd S Pd Pd S Pd Pd Pd Pd S Pd Pd S Pd Pd Pd Pd S Pd Pd S Pd Pd Pd Pd S Pd Pd S Pd Pd Pd Pd S Pd Pd S Pd Pd Pd Pd S Pd Pd S Pd Pd Pd Pd S Pd Pd S Pd Pd Pd Pd S Pd Pd S Pd Pd Pd Pd S Pd Pd", "substrate_atoms": 140, "positions_from_the_learned_potential_A": [[-1.98, 3.81, 6.85], [-1.98, 0.14, 6.86], [-2.62, 5.92, 7.53], [-4.84, 1.97, 7.3], [-5.59, 0.12, 7.71], [-5.59, 3.83, 7.71], [-0.51, 5.92, 7.87], [-2.76, 1.98, 7.87], [-3.84, 4.49, 8.81], [-3.84, 7.35, 8.81], [-1.02, 3.44, 9.46], [-1.02, 0.51, 9.46], [-5.27, 5.92, 10.13], [-3.43, 1.97, 10.13], [-2.74, 0.02, 10.5], [-2.74, 3.92, 10.5], [-2.03, 5.92, 10.74], [-0.11, 1.97, 10.89], [-4.37, 4.48, 11.64], [-4.37, 7.35, 11.64], [-1.68, 3.41, 12.25], [-1.68, 0.53, 12.25], [-2.81, 5.92, 12.99], [-4.71, 1.97, 13.03], [-5.42, 0.0, 13.35], [-5.42, 3.94, 13.35], [-0.7, 5.92, 13.68], [-2.61, 1.97, 13.72], [-3.73, 4.48, 14.46], [-3.73, 7.36, 14.46], [-1.03, 3.41, 15.11], [-1.03, 0.53, 15.11], [-5.31, 5.92, 15.85], [-3.41, 1.97, 15.89], [-2.71, 0.0, 16.21], [-2.71, 3.94, 16.21], [-2.01, 5.92, 16.54], [-0.1, 1.97, 16.58], [-4.39, 4.48, 17.31], [-4.39, 7.36, 17.31], [-1.68, 3.41, 17.97], [-1.68, 0.53, 17.97], [-2.81, 5.92, 18.71], [-4.71, 1.97, 18.74], [-5.42, 0.0, 19.07], [-5.42, 3.94, 19.07], [-0.7, 5.92, 19.4], [-2.61, 1.97, 19.43], [-3.73, 4.48, 20.17], [-3.73, 7.36, 20.17], [-1.03, 3.39, 20.8], [-1.03, 0.55, 20.8], [-5.31, 5.89, 21.56], [-3.39, 1.97, 21.64], [-2.69, 7.88, 21.9], [-2.68, 3.94, 21.91], [-2.0, 5.91, 22.21], [-0.14, 1.97, 22.32], [-4.38, 4.45, 23.02], [-4.4, 7.37, 22.96], [-1.59, 3.4, 23.63], [-1.59, 0.53, 23.64], [-2.75, 5.91, 24.37], [-4.83, 1.97, 24.49], [-5.37, 7.81, 24.71], [-5.32, 4.01, 24.81], [-0.66, 5.92, 25.04], [-2.74, 1.96, 24.98], [-3.44, 4.16, 25.59], [-3.52, 7.64, 25.52], [-7.4, 3.81, 6.85], [-7.4, 0.14, 6.86], [-8.04, 5.92, 7.53], [-10.26, 1.97, 7.3], [-0.17, 0.12, 7.71], [-0.17, 3.83, 7.71], [-5.92, 5.92, 7.87], [-8.18, 1.98, 7.87], [-9.26, 4.49, 8.81], [-9.26, 7.35, 8.81], [-6.43, 3.44, 9.46], [-6.43, 0.51, 9.46], [-10.69, 5.92, 10.13], [-8.84, 1.97, 10.13], [-8.16, 0.02, 10.5], [-8.16, 3.92, 10.5], [-7.45, 5.92, 10.74], [-5.53, 1.97, 10.89], [-9.79, 4.48, 11.64], [-9.79, 7.35, 11.64], [-7.1, 3.41, 12.25], [-7.1, 0.53, 12.25], [-8.23, 5.92, 12.99], [-10.13, 1.97, 13.03], [0.0, 0.0, 13.35], [0.0, 3.94, 13.35], [-6.12, 5.92, 13.68], [-8.02, 1.97, 13.72], [-9.15, 4.48, 14.46], [-9.15, 7.36, 14.46], [-6.44, 3.41, 15.11], [-6.44, 0.53, 15.11], [-10.73, 5.92, 15.85], [-8.83, 1.97, 15.89], [-8.13, 0.0, 16.21], [-8.13, 3.94, 16.21], [-7.42, 5.92, 16.54], [-5.52, 1.97, 16.58], [-9.81, 4.48, 17.31], [-9.81, 7.36, 17.31], [-7.1, 3.41, 17.97], [-7.1, 0.53, 17.97], [-8.23, 5.92, 18.71], [-10.13, 1.97, 18.74], [0.0, 0.0, 19.07], [0.0, 3.94, 19.07], [-6.12, 5.92, 19.4], [-8.02, 1.97, 19.43], [-9.15, 4.48, 20.17], [-9.15, 7.36, 20.17], [-6.46, 3.42, 20.81], [-6.47, 0.56, 20.78], [-10.71, 5.92, 21.55], [-8.83, 1.98, 21.64], [-8.1, 0.01, 21.91], [-8.11, 3.94, 21.93], [-7.43, 5.92, 22.23], [-5.55, 1.99, 22.3], [-9.83, 4.44, 23.0], [-9.82, 7.39, 22.99], [-7.01, 3.41, 23.65], [-7.03, 0.57, 23.6], [-8.1, 5.9, 24.42], [-10.27, 1.97, 24.63], [-10.72, 7.78, 24.77], [-10.76, 4.06, 24.77], [-6.02, 5.9, 25.0], [-8.11, 1.98, 25.07], [-8.87, 4.15, 25.53], [-8.85, 7.65, 25.58], [-8.71, 0.85, 39.23], [-6.05, 2.79, 38.49], [-10.5, 0.15, 37.95], [-8.73, 2.75, 37.92], [-7.76, 0.08, 37.31], [-4.94, 1.98, 36.63], [-6.7, 3.3, 35.89], [-9.53, 1.38, 35.58], [-7.67, 0.07, 34.94], [-4.88, 1.96, 34.27], [-9.37, 7.19, 33.59], [-7.56, 1.93, 33.59], [-6.64, 7.16, 32.92], [-7.42, 3.8, 32.24], [-5.59, 2.46, 31.56], [-8.24, 0.7, 31.26], [-6.54, 7.21, 30.44], [-7.32, 3.88, 29.94], [-8.45, 6.54, 29.32], [-6.22, 1.17, 29.1], [-8.91, 1.36, 28.58], [-6.29, 2.9, 27.44], [-4.26, 0.11, 27.49], [-7.3, 7.74, 27.01], [-1.49, 3.48, 39.23], [-9.66, 5.42, 38.49], [-3.28, 2.78, 37.95], [-1.51, 5.38, 37.92], [-0.53, 2.71, 37.31], [-8.55, 4.61, 36.63], [-10.31, 5.93, 35.89], [-2.31, 4.01, 35.58], [-0.45, 2.7, 34.94], [-8.49, 4.59, 34.27], [-2.14, 1.93, 33.59], [-0.34, 4.56, 33.59], [-10.25, 1.9, 32.92], [-0.22, 6.41, 32.28], [-9.18, 5.14, 31.61], [-1.24, 3.18, 31.24], [-10.0, 1.97, 30.65], [-0.34, 6.24, 30.0], [-0.73, 1.02, 29.41], [-10.11, 3.76, 29.28], [-1.9, 3.58, 28.52], [-10.15, 5.68, 27.97], [-8.1, 4.37, 27.49], [-0.25, 1.94, 26.8], [-5.1, 6.11, 39.23], [-2.44, 0.16, 38.49], [-6.89, 5.41, 37.95], [-5.12, 0.12, 37.92], [-4.14, 5.34, 37.31], [-1.33, 7.24, 36.63], [-3.09, 0.67, 35.89], [-5.92, 6.64, 35.58], [-4.06, 5.33, 34.94], [-1.27, 7.22, 34.27], [-5.76, 4.56, 33.59], [-3.95, 7.19, 33.59], [-3.03, 4.53, 32.92], [-3.84, 1.16, 32.24], [-1.91, 7.81, 31.66], [-4.98, 5.7, 31.24], [-3.08, 4.44, 30.51], [-3.48, 1.36, 29.91], [-4.7, 3.64, 29.06], [-3.04, 6.51, 29.55], [-5.82, 6.06, 28.55], [-2.33, 1.39, 27.78], [-1.21, 7.07, 27.45], [-3.49, 5.31, 27.32]], "relaxed_positions_A": [[-1.98, 3.81, 6.85], [-1.98, 0.14, 6.86], [-2.62, 5.92, 7.53], [-4.84, 1.97, 7.3], [-5.59, 0.12, 7.71], [-5.59, 3.83, 7.71], [-0.51, 5.92, 7.87], [-2.76, 1.98, 7.87], [-3.84, 4.49, 8.81], [-3.84, 7.35, 8.81], [-1.02, 3.44, 9.46], [-1.02, 0.51, 9.46], [-5.27, 5.92, 10.13], [-3.43, 1.97, 10.13], [-2.74, 0.02, 10.5], [-2.74, 3.92, 10.5], [-2.03, 5.92, 10.74], [-0.11, 1.97, 10.89], [-4.37, 4.48, 11.64], [-4.37, 7.35, 11.64], [-1.68, 3.41, 12.25], [-1.68, 0.53, 12.25], [-2.81, 5.92, 12.99], [-4.71, 1.97, 13.03], [-5.42, 0.0, 13.35], [-5.42, 3.94, 13.35], [-0.7, 5.92, 13.68], [-2.61, 1.97, 13.72], [-3.73, 4.48, 14.46], [-3.73, 7.36, 14.46], [-1.03, 3.41, 15.11], [-1.03, 0.53, 15.11], [-5.31, 5.92, 15.85], [-3.41, 1.97, 15.89], [-2.71, 0.0, 16.21], [-2.71, 3.94, 16.21], [-2.01, 5.92, 16.54], [-0.1, 1.97, 16.58], [-4.39, 4.48, 17.31], [-4.39, 7.36, 17.31], [-1.68, 3.41, 17.97], [-1.68, 0.53, 17.97], [-2.81, 5.92, 18.71], [-4.71, 1.97, 18.74], [-5.42, 0.0, 19.07], [-5.42, 3.94, 19.07], [-0.7, 5.92, 19.4], [-2.61, 1.97, 19.43], [-3.73, 4.48, 20.17], [-3.73, 7.36, 20.17], [-1.03, 3.39, 20.8], [-1.03, 0.54, 20.8], [-5.31, 5.89, 21.55], [-3.39, 1.97, 21.65], [-2.69, 7.89, 21.91], [-2.68, 3.94, 21.91], [-2.0, 5.91, 22.23], [-0.14, 1.97, 22.33], [-4.38, 4.44, 23.01], [-4.4, 7.37, 22.97], [-1.59, 3.4, 23.64], [-1.59, 0.54, 23.64], [-2.77, 5.92, 24.39], [-4.85, 1.97, 24.49], [-5.38, 7.81, 24.72], [-5.33, 4.0, 24.8], [-0.68, 5.93, 25.07], [-2.75, 1.96, 24.99], [-3.45, 4.15, 25.59], [-3.52, 7.66, 25.52], [-7.4, 3.81, 6.85], [-7.4, 0.14, 6.86], [-8.04, 5.92, 7.53], [-10.26, 1.97, 7.3], [-0.17, 0.12, 7.71], [-0.17, 3.83, 7.71], [-5.92, 5.92, 7.87], [-8.18, 1.98, 7.87], [-9.26, 4.49, 8.81], [-9.26, 7.35, 8.81], [-6.43, 3.44, 9.46], [-6.43, 0.51, 9.46], [-10.69, 5.92, 10.13], [-8.84, 1.97, 10.13], [-8.16, 0.02, 10.5], [-8.16, 3.92, 10.5], [-7.45, 5.92, 10.74], [-5.53, 1.97, 10.89], [-9.79, 4.48, 11.64], [-9.79, 7.35, 11.64], [-7.1, 3.41, 12.25], [-7.1, 0.53, 12.25], [-8.23, 5.92, 12.99], [-10.13, 1.97, 13.03], [0.0, 0.0, 13.35], [0.0, 3.94, 13.35], [-6.12, 5.92, 13.68], [-8.02, 1.97, 13.72], [-9.15, 4.48, 14.46], [-9.15, 7.36, 14.46], [-6.44, 3.41, 15.11], [-6.44, 0.53, 15.11], [-10.73, 5.92, 15.85], [-8.83, 1.97, 15.89], [-8.13, 0.0, 16.21], [-8.13, 3.94, 16.21], [-7.42, 5.92, 16.54], [-5.52, 1.97, 16.58], [-9.81, 4.48, 17.31], [-9.81, 7.36, 17.31], [-7.1, 3.41, 17.97], [-7.1, 0.53, 17.97], [-8.23, 5.92, 18.71], [-10.13, 1.97, 18.74], [0.0, 0.0, 19.07], [0.0, 3.94, 19.07], [-6.12, 5.92, 19.4], [-8.02, 1.97, 19.43], [-9.15, 4.48, 20.17], [-9.15, 7.36, 20.17], [-6.46, 3.43, 20.81], [-6.47, 0.56, 20.79], [-10.71, 5.93, 21.54], [-8.83, 1.98, 21.65], [-8.11, 0.02, 21.92], [-8.12, 3.94, 21.93], [-7.44, 5.92, 22.23], [-5.55, 1.99, 22.3], [-9.83, 4.45, 23.0], [-9.82, 7.39, 22.99], [-7.02, 3.41, 23.66], [-7.03, 0.58, 23.61], [-8.1, 5.91, 24.41], [-10.27, 1.98, 24.65], [-10.72, 7.78, 24.77], [-10.76, 4.07, 24.76], [-6.02, 5.9, 24.98], [-8.12, 1.99, 25.1], [-8.87, 4.16, 25.52], [-8.84, 7.66, 25.57], [-8.67, 0.85, 39.25], [-6.01, 2.79, 38.51], [-10.47, 0.15, 37.97], [-8.69, 2.75, 37.95], [-7.72, 0.08, 37.34], [-4.91, 1.98, 36.66], [-6.67, 3.31, 35.92], [-9.5, 1.38, 35.6], [-7.64, 0.07, 34.96], [-4.85, 1.97, 34.29], [-9.33, 7.19, 33.61], [-7.53, 1.93, 33.61], [-6.6, 7.16, 32.95], [-7.4, 3.81, 32.27], [-5.6, 2.45, 31.57], [-8.26, 0.67, 31.28], [-6.53, 7.23, 30.47], [-7.32, 3.86, 29.92], [-8.43, 6.51, 29.34], [-6.25, 1.19, 29.1], [-8.92, 1.32, 28.61], [-6.24, 2.94, 27.51], [-4.31, 0.08, 27.47], [-7.3, 7.7, 27.02], [-1.45, 3.48, 39.25], [-9.62, 5.42, 38.51], [-3.25, 2.78, 37.97], [-1.47, 5.38, 37.95], [-0.5, 2.71, 37.34], [-8.52, 4.61, 36.66], [-10.28, 5.94, 35.92], [-2.27, 4.01, 35.6], [-0.42, 2.7, 34.96], [-8.46, 4.6, 34.29], [-2.11, 1.93, 33.61], [-0.31, 4.56, 33.61], [-10.21, 1.9, 32.95], [-0.21, 6.43, 32.32], [-9.18, 5.13, 31.63], [-1.21, 3.18, 31.25], [-10.03, 1.96, 30.66], [-0.31, 6.26, 30.01], [-0.73, 0.99, 29.39], [-10.08, 3.77, 29.3], [-1.9, 3.49, 28.56], [-10.14, 5.68, 27.98], [-8.1, 4.36, 27.48], [-0.28, 1.94, 26.76], [-5.06, 6.11, 39.25], [-2.4, 0.16, 38.51], [-6.86, 5.41, 37.97], [-5.08, 0.12, 37.95], [-4.11, 5.34, 37.34], [-1.29, 7.24, 36.66], [-3.06, 0.68, 35.92], [-5.89, 6.64, 35.6], [-4.03, 5.33, 34.96], [-1.24, 7.22, 34.29], [-5.72, 4.56, 33.61], [-3.92, 7.19, 33.61], [-2.99, 4.53, 32.95], [-3.83, 1.17, 32.27], [-1.9, 7.83, 31.68], [-4.91, 5.74, 31.29], [-3.06, 4.47, 30.56], [-3.53, 1.27, 29.88], [-4.67, 3.64, 29.15], [-2.99, 6.5, 29.56], [-5.79, 6.03, 28.62], [-2.37, 1.32, 27.8], [-1.21, 7.08, 27.43], [-3.45, 5.27, 27.35]], "largest_force_eV_per_A": 0.043}, "notes_on_the_results": {"warnings": ["The joined cell has rearranged, moving an atom of Pd in Pd₃S by 1.6 Å, and another search could end elsewhere.", "The crystals have begun to react or mix, and the values include that. These atoms have lost at least half of their shortest bonds to their own crystal, and are bonded to the other: 1 Pd of Pd₃S (from S to O).", "Alone, the slab of Pd₃S has rearranged, moving an atom of Pd by 1.3 Å. Its bare levels are that slab's, and the work is measured against it."]}, "run_times": ["structure search with the learned potential PET-MAD and D3 (212 atoms): 747 s on 16 vCPUs (AMD EPYC).", "r²SCAN+rVV10 potentials and edges of a bulk crystal in our DFT code (20 atoms): 13 s on 16 vCPUs (AMD EPYC).", "HSE06 band edges of a bulk crystal in our DFT code (20 atoms): 14 s on 60 vCPUs (AMD EPYC).", "r²SCAN+rVV10 relaxation of a slab in our DFT code, 7 runs (72 to 212 atoms): 116 to 1,574 s each on 16 vCPUs (Intel Xeon).", "r²SCAN+rVV10 single point of a slab in our DFT code, 3 runs (212 atoms): 233 to 334 s each on 60 vCPUs (AMD EPYC, Intel Xeon).", "r²SCAN+rVV10 single point of a slab in our DFT code, 4 runs (72 to 140 atoms): 191 to 255 s each on 16 vCPUs (Intel Xeon)."]}